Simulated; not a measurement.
{"material": "amorphous Sb₁₆Ge₈Si₅Se₇₁", "family": "chalcogenide glasses", "design": {"Ge": 8, "As": 0, "Sb": 16, "Si": 5, "Ga": 0, "chalcogens": {"Se": 100}}, "nominal_atomic_percent": {"Sb": 16, "Ge": 8, "Si": 5, "Se": 71.0}, "method": "One small cell of this glass. Two learned potentials were used, both NEPs fitted to r²SCAN-D3. The second is the first, fitted further with 1,739 structures of Sb with S, Se or Te. The second quenched this cell from the melt, at the density of its own larger glasses. The first's quench, which is also among the runs, only gave the glass's own record its density. r²SCAN-D3 in the DFT code relaxed the atoms without spin, with the volume held, and HSE06 was run on the result. A gap lies between a cell's highest filled and lowest empty levels at Γ. The gap without tail states leaves about four orbitals per hundred atoms out of each band. The formation energy is from the elements' crystals, with no correction. The quench is many orders of magnitude faster than any real melt's, and the glass has no hydrogen or pores, so a deposited film may be denser or lighter. This composition may crystallise or unmix when it is really melted. The potentials' structures are approximate, which can leave the gaps a little too narrow, and the second's haven't been compared with measurements.", "check_against_measurements": "None of these values has been checked against measurements.", "atoms_in_the_cell": {"Ge": 7, "Sb": 14, "Se": 59, "Si": 4}, "shows_crystalline_order": false, "formation_energy_ev_per_atom": -0.168, "r2scan_gap_ev": null, "r2scan_gap_without_tail_states_ev": 1.701, "hse06_gap_ev": null, "hse06_gap_without_tail_states_ev": 2.277, "relaxation": {"converged": true, "largest_force_left_ev_per_angstrom": 0.023}, "structure_from_the_learned_potential": {"cubic_cell_side_angstrom": 13.869, "positions_angstrom": {"Ge": [[2.641, 3.274, 1.098], [8.987, 8.045, 12.241], [8.612, 8.281, 8.468], [13.622, 12.971, 4.489], [1.456, 9.93, 3.574], [12.747, 5.157, 5.939], [2.715, 12.615, 9.418]], "Sb": [[6.377, 4.083, 1.344], [8.663, 2.916, 9.591], [1.777, 2.562, 4.689], [7.581, 1.495, 4.382], [2.86, 5.812, 12.214], [6.686, 12.746, 12.399], [0.88, 9.365, 11.09], [5.036, 13.71, 2.235], [6.039, 13.782, 8.676], [10.464, 12.287, 3.913], [6.308, 4.661, 5.793], [11.629, 2.419, 3.975], [9.029, 7.134, 4.797], [0.024, 7.555, 7.864]], "Se": [[11.904, 7.845, 9.58], [1.37, 3.849, 13.064], [6.57, 6.624, 4.111], [12.934, 1.556, 9.024], [0.06, 4.962, 7.955], [1.942, 12.21, 4.026], [13.085, 9.493, 2.929], [3.332, 10.362, 6.73], [4.962, 11.968, 0.297], [4.736, 6.119, 1.209], [11.301, 6.806, 0.954], [7.304, 2.849, 11.828], [8.964, 6.271, 7.265], [10.764, 3.891, 5.936], [7.128, 9.64, 7.193], [10.9, 6.635, 12.531], [9.773, 3.406, 2.314], [7.55, 0.424, 2.027], [10.142, 0.608, 5.316], [7.614, 7.912, 0.313], [9.276, 0.396, 9.938], [5.37, 11.941, 4.174], [10.627, 9.552, 8.603], [3.185, 9.888, 12.183], [10.859, 2.991, 0.278], [12.227, 11.471, 5.679], [4.036, 5.452, 6.822], [6.313, 10.875, 10.55], [10.18, 10.555, 0.364], [6.65, 2.397, 8.046], [2.444, 9.194, 1.535], [7.441, 4.914, 12.935], [8.142, 9.989, 1.314], [0.182, 4.558, 4.033], [0.796, 6.775, 10.988], [13.626, 6.531, 0.883], [6.945, 13.049, 5.505], [13.309, 9.925, 13.168], [1.724, 0.053, 11.186], [5.186, 2.876, 4.235], [12.238, 2.472, 11.112], [4.682, 2.489, 0.142], [2.273, 8.668, 5.448], [10.16, 0.777, 13.651], [3.629, 9.08, 8.683], [9.64, 10.318, 11.95], [7.654, 7.324, 10.412], [12.098, 12.57, 11.314], [12.422, 7.502, 5.716], [1.536, 1.545, 2.311], [4.862, 5.791, 8.985], [2.939, 5.224, 2.442], [5.135, 0.464, 11.086], [3.699, 4.235, 10.28], [8.527, 9.657, 5.297], [13.819, 1.06, 5.89], [0.563, 11.997, 8.452], [3.634, 0.207, 7.763], [12.407, 13.359, 2.483]], "Si": [[0.268, 8.743, 1.046], [13.699, 13.508, 10.004], [4.057, 10.701, 10.255], [10.93, 0.654, 11.493]]}}, "structure_relaxed_by_dft": {"cubic_cell_side_angstrom": 13.869, "positions_angstrom": {"Ge": [[2.56, 3.358, 1.011], [9.202, 8.208, 12.235], [8.607, 8.353, 8.438], [0.102, 13.001, 4.624], [1.629, 9.897, 3.624], [12.522, 5.12, 5.819], [2.788, 12.498, 10.0]], "Sb": [[6.309, 4.179, 1.198], [8.438, 2.85, 9.54], [1.662, 3.008, 4.718], [7.262, 1.516, 4.29], [2.601, 5.081, 11.743], [6.698, 12.566, 12.527], [0.956, 8.977, 11.01], [4.861, 13.544, 2.092], [6.289, 13.382, 8.742], [10.855, 12.006, 4.049], [6.152, 4.722, 5.772], [11.462, 2.086, 4.255], [8.908, 7.27, 4.774], [13.804, 7.6, 7.686]], "Se": [[11.915, 7.889, 9.571], [1.041, 3.446, 13.068], [6.496, 6.63, 4.052], [13.18, 1.651, 9.212], [0.163, 5.006, 7.63], [2.26, 12.152, 4.149], [13.256, 9.6, 2.897], [3.178, 10.602, 6.736], [4.611, 11.984, 0.032], [4.688, 6.202, 0.824], [11.535, 6.86, 0.947], [6.68, 3.191, 11.467], [8.859, 6.356, 7.2], [10.67, 3.672, 6.189], [7.037, 9.686, 7.222], [10.85, 6.52, 12.584], [9.917, 3.451, 2.591], [7.284, 0.652, 1.856], [9.833, 0.177, 5.267], [7.854, 8.126, 0.363], [9.38, 0.421, 10.012], [5.829, 11.687, 3.652], [10.616, 9.621, 8.638], [3.374, 8.973, 12.059], [11.205, 3.023, 0.696], [12.651, 11.51, 5.897], [4.098, 5.833, 6.927], [6.294, 10.672, 10.752], [10.203, 10.84, 0.355], [6.665, 1.969, 7.849], [2.647, 9.263, 1.592], [7.636, 4.876, 12.889], [8.012, 10.416, 1.008], [13.518, 4.428, 3.775], [0.523, 6.423, 10.851], [0.003, 6.617, 0.856], [5.886, 13.348, 5.3], [13.563, 9.969, 13.077], [2.092, 0.255, 11.578], [5.002, 3.013, 4.175], [12.027, 2.98, 10.799], [4.576, 2.566, 0.047], [2.435, 8.606, 5.422], [9.612, 1.718, 13.327], [3.777, 9.134, 8.584], [9.949, 10.457, 11.892], [7.893, 7.294, 10.452], [12.337, 13.383, 12.159], [12.179, 7.447, 5.644], [1.628, 1.728, 2.466], [4.747, 5.105, 9.065], [2.89, 5.455, 2.138], [5.433, 0.414, 11.005], [3.122, 3.524, 9.74], [8.496, 9.795, 5.382], [0.437, 1.054, 5.992], [0.546, 12.107, 9.149], [3.778, 13.251, 7.947], [12.661, 13.312, 2.663]], "Si": [[0.46, 8.857, 1.014], [0.06, 13.822, 10.578], [4.029, 10.432, 10.456], [10.877, 1.155, 11.559]]}}, "notes_on_the_results": {"why_null": "Values of r2scan_gap_ev and hse06_gap_ev that aren't known to be sound are left out."}, "run_times": ["the first learned potential's quench at 0.5 K/ps in LAMMPS, 4 melts to a run, 4 runs (400 atoms): 5,887 to 6,100 s each on 4 vCPUs (AMD EPYC).", "the second learned potential's quench at 0.5 K/ps in LAMMPS, 16 melts to a run: 5,983 s on 16 vCPUs (AMD EPYC).", "the second learned potential's quench of small cells in LAMMPS, 6 cells to a run: 122 s on 8 vCPUs (AMD EPYC).", "r²SCAN-D3 relaxation of the atoms in the DFT code, 6 cells to a run: 990 s on 16 vCPUs (Intel Xeon).", "HSE06 single point, 6 cells to a run: 171 s on 16 vCPUs (AMD EPYC).", "r²SCAN-D3 single point, 6 cells to a run: 71 s on 16 vCPUs (AMD EPYC)."]}